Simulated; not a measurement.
{"formula": "Au3GeP7", "space_group": "P2_1/m", "property": "Bader charges", "method": {"name": "r²SCAN, with Bader's analysis of the density", "program": "our DFT code", "known_error": "In our tests on over 100 crystals, our DFT code's and VASP's mean charges of an element differed by 0.01 e in the median, and by about 0.3 e at most, in perchlorates, where our DFT code's match a calculation with all the electrons."}, "notes": ["Sites are numbered by element in the order of the structure's list, and are given only where an element's atoms differ by 0.05 e or more.", "A Bader charge is not an oxidation state: in a salt it's usually smaller, and in an alloy it also counts how the atoms share the space.", "Our own script averages the atoms' charges, and gives any maximum of the density on a bond between two like atoms of a non-metal or metalloid to those atoms.", "Electrons between the atoms, as in an electride, count as an atom's unless the density has a maximum there.", "The values leave out spin–orbit coupling."], "structure": {"cell": {"a": 6.237, "b": 10.892, "c": 6.345, "beta": 108.16}, "sites": [["Au", "2e", 0.0674, 0.25, 0.3053], ["Au", "4f", 0.3122, 0.6064, 0.6904], ["Ge", "2e", 0.6956, 0.25, 0.9557], ["P", "2e", 0.2861, 0.25, 0.7163], ["P", "4f", 0.1686, 0.0794, 0.831], ["P", "4f", 0.2014, 0.5962, 0.2854], ["P", "4f", 0.283, 0.0884, 0.1944]], "relaxed_in": "r²SCAN", "starting_structure": "a guess, made by putting other elements into another crystal's structure, and relaxing or resizing it with learned potentials"}, "values": {"mean_charges_e": {"Au": -0.16, "Ge": 0.67, "P": -0.03}, "charges_of_unlike_sites_e": {"P1": -0.11, "P2": 0.01, "P3": -0.1, "P4": 0.05}, "mean_basin_volumes_Å3": {"Au": 21.9, "Ge": 15.6, "P": 17.7}}, "ground_state": {"method": "r²SCAN", "program": "our DFT code", "energy_above_hull_meV_per_atom": 23, "magnetic_order": "none"}, "run_times": {"this_property": ["Our DFT code, r²SCAN single point with Bader charges (22 atoms, 256 k-points): 33 s on 16 vCPUs (AMD EPYC)."]}}